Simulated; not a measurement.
{"material": "Fd-3m MgCu₂(111) on P-3m1 Ba₅Ta₄O₁₅(0001)", "family": "metals on semiconductors and insulators", "design": {"substrate": "Ba5Ta4O15", "film": "MgCu2", "fit": 1}, "method": "One abrupt interface between two stoichiometric slabs in vacuum, at 0 K, with the film strained to the substrate. Indices are on the axes of each space group's standard setting. Each crystal was relaxed beforehand in r²SCAN+rVV10 in VASP. The learned potential PET-MAD ranked its faces and endings, and with D3 chose the arrangement, and but for magnetic metals and some other magnets set the film's thinning and inner displacements and each slab's far face, which DFT holds as they are. r²SCAN+rVV10 in our DFT code (PAW, 480 eV, dipole correction) relaxed up to 6 Å on each side of the interface, and the same atoms of each slab alone, for up to three pairs of endings. The values are those of the pair with the highest work of separation less the cost of its two cuts, which is the potential's less what the bare slabs gain in DFT. Band edges are those of the unstrained bulk crystals in HSE06, plus any spin–orbit shift from r²SCAN in VASP, lined up by the atoms' potentials in each slab's middle, and followed to the interface along any field there.", "check_against_measurements": {"summary": "The barriers were compared with published measurements on 249 pairs, whatever face was measured and with a pair's two barriers related by its measured gap, and were 0.45 eV off for electrons and 0.53 for holes (root mean square), with the largest misses on wide gaps. Their differences between two substrates under one metal beat predicting none, though for electrons only narrowly without the gaps of over 5 eV, but those between two metals on one substrate didn't: they were 0.44 eV off against 0.38, though 70% of those measured at 0.2 eV or more had the right sign. The works were compared with those of 62 pairs, mostly from liquid drops on ceramics or glass and then raised by 28% (the median by which the solid metals' calculated surface energies exceed their liquids' measured surface tensions), and were 0.76 J/m² too high on average, most of all on nitrides, SiC and diamond, and their differences were worse than predicting none (1.04 against 0.54 J/m²). The dipole is unchecked. Where two metals' barriers were calculated to differ by 0.65 eV or more, the measured difference was typically a third of that, so a ranking of metals is the calculation's, and may not hold in real contacts. The 25 electron barriers that were calculated at 0.6 eV or less, with 1.5 eV or more for holes, were 0.5 eV too low on average. About a fifth of the library was added after this comparison: most of its magnets, ordered alloys and semimetals, every crystal of over 24 atoms, and those with Pr, Nd or a noble gas. Eleven electron barriers with those metals, seven of them Cr's, were then 0.77 eV off, or 0.43 without Cr on BN, which was 2.2 eV too low. Three more were stopped unfinished.", "properties": {"electron barrier": {"bar": "missed, with an error in a change of substrate of 0.63 eV, against a bar of 0.40 and 1.31 for predicting no change", "least_change_taken_as_resolved": "0.65 eV"}, "hole barrier": {"bar": "missed, with an error in a change of substrate of 0.80 eV, against a bar of 0.40 and 1.71 for predicting no change", "least_change_taken_as_resolved": "0.8 eV"}}, "failed": {"a barrier's change between two metals on one substrate": "an error of 0.44 eV, against a bar of 0.40 and 0.38 for predicting no change", "work of separation": "an error in a change of 1.04 J/m², against a bar of 0.45 and 0.54 for predicting no change"}}, "known_limit": "Against measurements of liquid metals on crystals with a gap, this method's works of separation did worse than predicting no change. They are those of ideal, clean faces, and can be many times the measured ones, above all on diamond, SiC and nitrides.", "warnings": ["Nothing tests how far the two crystals would react in time, or whether this interface could be grown. Other faces, endings or oxygen contents can give very different values."], "caution": "Some of these results are doubtful; see the notes after them.", "substrate": {"formula": "Ba5Ta4O15", "space_group": "P-3m1", "lattice_lengths_A": [5.779, 5.779, 11.782], "face": "(0001)", "cells_in_the_ending": 1, "outer_planes_before_relaxing": "Ba, O₃ at 0.5 Å, Ta at 1.4 Å, BaO₃ at 2.8 Å", "on_the_relaxed_bare_face": "each element's outermost atom lies at a depth of 0.0 Å for Ba, 0.3 Å for O and 1.2 Å for Ta", "hse06_gap_eV": 4.35, "r2scan_rvv10_gap_without_spin_orbit_coupling_eV": 3.53, "spin_orbit_coupling_included": true, "bare_ionisation_energy_eV": 5.79, "bare_electron_affinity_eV": 1.45}, "film": {"formula": "MgCu2", "space_group": "Fd-3m", "lattice_lengths_A": [6.94, 6.94, 6.94], "face": "(111)", "cells_in_the_ending": 1, "outer_planes_before_relaxing": "Mg, Cu₃ at 1.5 Å", "on_the_relaxed_bare_face": "each element's outermost atom lies at a depth of 0.0 Å for Mg and 1.2 Å for Cu", "note": "The lattice lengths are the unstrained crystal's, and the bare levels the strained film's.", "bare_work_function_eV": 3.41}, "fit": "4 cells of MgCu₂(111) on 3 of Ba₅Ta₄O₁₅(0001), with [1-10] along [1-100], in 86.8 Å² and 216 atoms; the film is strained by +2.0% and +2.0% in the plane and −1.2% along its normal", "values": {"electron_barrier_eV": 0.2, "hole_barrier_eV": 4.15, "work_of_separation_J_per_m2": 1.47, "shortest_distance_across_A": 2.01, "interface_dipole_eV": 1.77}, "standard_errors": {"electron_barrier_eV": 0.2, "hole_barrier_eV": 0.2, "interface_dipole_eV": 0.2}, "definitions": {"electron_barrier_eV": "The substrate's conduction edge less the Fermi level.", "hole_barrier_eV": "The Fermi level less the substrate's valence edge.", "work_of_separation_J_per_m2": "The energy to part the interface into two relaxed slabs, with the film still strained.", "shortest_distance_across_A": "The shortest distance between an atom of the substrate and one of the film.", "interface_dipole_eV": "How far joining raises the film's levels against the substrate's, from where a common vacuum level puts them.", "standard_errors": "Rough allowances for tied endings, a field in a slab, charge in r²SCAN's bands or a semimetal's gap on the k-mesh. They aren't statistical, and leave out the method's own error."}, "search": ["the learned potential PET-MAD, with D3's dispersion, relaxed 30 placings of 3 pairs of endings, and has a work of separation of 1.79 J/m² for this one", "Ba₅Ta₄O₁₅ ends, before relaxing and in one cell of its face, in Ba, O₃ at 0.5 Å, Ta at 1.4 Å, BaO₃ at 2.8 Å", "MgCu₂ ends, before relaxing and in one cell of its face, in Mg, Cu₃ at 1.5 Å"], "other_endings": ["in the same DFT with MgCu₂ ending in Mg, Cu at 0.5 Å, Mg at 1.0 Å, Cu₃ at 2.5 Å, which ranks 0.81 J/m² behind: electron barrier 0.11 eV, hole barrier 4.24 eV, dipole +2.39 eV and work of separation 0.55 J/m², with a bare work function of 3.95 eV for MgCu₂ and Mg–O nearest across (its joined cell's furthest atom, of Mg, moved 0.67 Å; less sure, for charge in r²SCAN's own bands)", "in the same DFT with MgCu₂ ending in Cu₃, Mg at 1.5 Å, Cu at 2.0 Å, Mg at 2.5 Å, which ranks 0.81 J/m² behind: electron barrier 0.12 eV, hole barrier 4.22 eV, dipole +2.92 eV and work of separation 0.55 J/m², with a bare work function of 4.49 eV for MgCu₂ and Cu–O nearest across (its joined cell's furthest atom, of Cu, moved 0.49 Å; less sure, for charge in r²SCAN's own bands)"], "bonding": "shortest distance across 2.01 Å (Mg–O, the film's atom first); contacts within 1.17 times their covalent radii and 0.7 Å of both atoms' shortest: Mg–O 12.7 per nm² at 2.01–2.23 Å, Cu–Ba 5.8 per nm² at 3.16–3.34 Å", "structure": {"cell_A": [[0.0, 10.01, 0.0], [-8.668, -5.005, 0.0], [0.0, 0.0, 48.0]], "symbols": "Ba O O O Ta Ba O O O Ta Ba O O O Ta O O O Ba Ta O O O Ba Ba O O O Ta Ba O O O Ta Ba O O O Ta O O O Ba Ta O O O Ba Ba O O O Ta Ba O O O Ta Ba O O O Ta O O O Ba Ta O O O Ba Ba O O O Ta Ba O O O Ta Ba O O O Ta O O O Ba Ta O O O Ba Ba O O O Ta Ba O O O Ta Ba O O O Ta O O O Ba Ta O O O Ba Ba O O O Ta Ba O O O Ta Ba O O O Ta O O O Ba Ta O O O Ba Cu Mg Cu Cu Cu Mg Cu Mg Cu Cu Cu Mg Cu Mg Cu Cu Cu Mg Cu Mg Cu Cu Cu Mg Cu Mg Cu Cu Cu Mg Cu Mg Cu Cu Cu Mg Cu Mg Cu Cu Cu Mg Cu Mg Cu Cu Cu Mg Cu Mg Cu Cu Cu Mg Cu Mg Cu Cu Cu Mg Cu Mg Cu Cu Cu Mg Cu Mg Cu Cu Cu Mg", "substrate_atoms": 144, "positions_from_the_learned_potential_A": [[-5.78, 3.34, 6.88], [-2.89, 3.37, 7.2], [-4.37, 0.82, 7.19], [-1.42, 0.81, 7.2], [-5.78, 0.0, 8.04], [-2.89, 1.67, 9.21], [-5.78, 1.7, 9.51], [-4.36, 4.15, 9.51], [-7.19, 4.15, 9.51], [-5.78, 3.34, 10.56], [-5.78, -0.0, 11.78], [-7.22, 2.5, 11.78], [-4.33, 2.5, 11.78], [-5.78, 5.0, 11.78], [-2.89, 1.67, 13.01], [-2.89, 3.32, 14.03], [-4.32, 0.84, 14.03], [-1.46, 0.84, 14.03], [-5.78, 3.34, 14.28], [-5.78, -0.0, 15.48], [-5.78, 1.64, 16.34], [-4.31, 4.18, 16.34], [-7.24, 4.18, 16.34], [-2.89, 1.67, 16.87], [-5.78, 3.34, 18.48], [-2.89, 3.36, 19.01], [-4.36, 0.82, 19.01], [-1.42, 0.82, 19.01], [-5.78, -0.0, 19.86], [-2.89, 1.67, 21.07], [-5.78, 1.68, 21.31], [-4.35, 4.16, 21.31], [-7.21, 4.16, 21.31], [-5.78, 3.34, 22.34], [-5.78, -0.0, 23.56], [-7.22, 2.5, 23.56], [-4.33, 2.5, 23.56], [-5.78, 5.0, 23.56], [-2.88, 1.67, 24.72], [-2.89, 3.32, 25.86], [-4.32, 0.82, 25.87], [-1.45, 0.83, 25.84], [-5.78, 3.34, 25.93], [-5.77, 0.05, 27.11], [-5.78, 1.67, 28.11], [-4.32, 4.18, 28.14], [-7.23, 4.18, 28.13], [-2.87, 1.68, 28.57], [-8.67, -1.66, 6.88], [-5.78, -1.63, 7.2], [-7.26, -4.18, 7.19], [-4.31, 5.81, 7.2], [-0.0, 0.0, 8.04], [-5.78, -3.34, 9.21], [-0.0, 1.7, 9.51], [-7.25, -0.85, 9.51], [-1.41, 4.15, 9.51], [-0.0, 3.34, 10.56], [0.0, 0.0, 11.78], [-1.44, 2.5, 11.78], [-7.22, -2.5, 11.78], [-0.0, 5.0, 11.78], [-5.78, -3.34, 13.01], [-5.78, -1.68, 14.03], [-7.21, 5.85, 14.03], [-4.35, 5.85, 14.03], [-0.0, 3.34, 14.28], [0.0, 0.0, 15.48], [-0.0, 1.64, 16.34], [-7.2, -0.82, 16.34], [-1.47, 4.18, 16.34], [-5.78, -3.34, 16.87], [-0.0, 3.34, 18.48], [-5.78, -1.64, 19.01], [-7.24, -4.18, 19.01], [-4.31, 5.83, 19.01], [0.0, 0.0, 19.86], [-5.78, -3.34, 21.07], [-0.0, 1.68, 21.31], [-7.24, -0.84, 21.31], [-1.43, 4.16, 21.31], [-0.0, 3.34, 22.34], [0.0, 0.0, 23.56], [-1.44, 2.5, 23.56], [-7.22, -2.5, 23.56], [-0.0, 5.0, 23.56], [-5.78, 6.67, 24.71], [-5.78, -1.68, 25.87], [-7.21, 5.84, 25.86], [-4.35, 5.84, 25.86], [-8.67, -1.67, 25.91], [-0.01, 10.0, 27.2], [-0.01, 1.66, 28.1], [-7.11, -0.81, 28.27], [-1.42, 4.19, 28.09], [-5.77, 6.55, 28.34], [-2.89, -1.66, 6.88], [-8.67, 3.37, 7.2], [-1.48, 5.83, 7.19], [-7.2, 0.81, 7.2], [-2.89, 5.01, 8.04], [-0.0, 6.67, 9.21], [-2.89, 6.71, 9.51], [-1.47, 9.16, 9.51], [-4.3, -0.85, 9.51], [-2.89, -1.67, 10.56], [-2.89, 5.0, 11.78], [-4.33, 7.51, 11.78], [-1.44, 7.51, 11.78], [-2.89, -0.0, 11.78], [-8.67, 1.67, 13.01], [-0.0, 8.32, 14.03], [-1.43, 5.85, 14.03], [-7.24, 0.84, 14.03], [-2.89, 8.34, 14.28], [-2.89, 5.0, 15.48], [-2.89, 6.65, 16.34], [-1.42, 9.19, 16.34], [-4.36, -0.82, 16.34], [-8.67, 1.67, 16.87], [-2.89, 8.34, 18.48], [-0.0, 8.37, 19.01], [-1.47, 5.83, 19.01], [-7.2, 0.82, 19.01], [-2.89, 5.0, 19.86], [-8.67, 1.67, 21.07], [-2.89, 6.69, 21.31], [-1.46, 9.17, 21.31], [-4.32, -0.84, 21.31], [-2.89, 8.34, 22.34], [-2.89, 5.0, 23.56], [-4.33, 7.51, 23.56], [-1.44, 7.51, 23.56], [-2.89, -0.0, 23.56], [-0.01, 6.68, 24.72], [-0.0, 8.33, 25.86], [-1.44, 5.84, 25.83], [-7.24, 0.82, 25.87], [-2.89, 8.34, 25.91], [-2.88, 4.99, 27.19], [-2.87, 6.67, 28.09], [-1.46, -0.82, 28.1], [-4.43, -0.8, 28.26], [-0.02, 6.69, 28.56], [-0.04, 4.11, 41.12], [-7.26, -3.4, 40.63], [-0.76, 5.37, 39.22], [-7.26, -0.89, 39.22], [-0.76, 2.86, 39.22], [-7.26, -3.4, 37.69], [-1.48, 1.61, 37.26], [-0.04, 4.11, 36.76], [-6.53, 5.34, 35.29], [-0.05, 1.61, 35.29], [-6.54, -2.15, 35.3], [-0.08, 4.12, 33.85], [-7.27, -3.45, 33.36], [-1.48, 1.61, 32.6], [-7.91, -2.1, 31.53], [-1.46, 4.07, 31.39], [-7.95, 5.35, 31.37], [-2.9, 8.33, 29.24], [-0.04, 9.12, 41.12], [-7.26, 1.61, 40.63], [-0.76, 0.36, 39.22], [-7.26, 4.11, 39.22], [-0.76, 7.86, 39.22], [-7.26, 1.6, 37.69], [-1.48, 6.61, 37.26], [-0.04, 9.11, 36.76], [-6.54, 0.36, 35.3], [-0.05, 6.61, 35.28], [-6.54, 2.86, 35.27], [-0.05, 9.12, 33.81], [-7.29, 1.59, 33.34], [-1.5, 6.61, 32.59], [-7.94, 2.9, 31.42], [-1.45, 9.09, 31.39], [-7.98, 0.31, 31.42], [-8.66, -1.65, 29.23], [-4.37, 1.61, 41.12], [-2.93, -0.89, 40.63], [-5.09, 2.86, 39.22], [-2.92, 1.61, 39.22], [-5.1, 0.36, 39.22], [-2.93, -0.9, 37.69], [-5.82, -0.89, 37.26], [-4.37, 1.6, 36.76], [-2.19, 7.86, 35.29], [-4.37, -0.89, 35.3], [-2.19, 0.37, 35.29], [-4.35, 1.64, 33.83], [-2.89, -0.87, 33.36], [-5.82, -0.87, 32.94], [-3.68, 0.36, 31.44], [-5.81, 1.62, 31.43], [-3.76, -2.12, 31.51], [-5.77, 3.34, 29.4], [-4.37, 6.61, 41.12], [-2.93, 4.11, 40.63], [-5.09, -2.14, 39.22], [-2.92, 6.61, 39.22], [-5.1, 5.36, 39.22], [-2.93, 4.11, 37.69], [-5.82, 4.11, 37.26], [-4.37, 6.61, 36.76], [-2.2, 2.86, 35.26], [-4.37, 4.11, 35.26], [-2.21, 5.37, 35.28], [-4.35, 6.59, 33.84], [-2.92, 4.15, 33.29], [-5.82, 4.14, 32.68], [-3.73, 5.4, 31.36], [-5.81, -3.31, 31.43], [-3.73, 2.87, 31.42], [-5.79, -0.61, 30.02]], "relaxed_positions_A": [[-5.78, 3.34, 6.88], [-2.89, 3.37, 7.2], [-4.37, 0.82, 7.19], [-1.42, 0.81, 7.2], [-5.78, 0.0, 8.04], [-2.89, 1.67, 9.21], [-5.78, 1.7, 9.51], [-4.36, 4.15, 9.51], [-7.19, 4.15, 9.51], [-5.78, 3.34, 10.56], [-5.78, 0.0, 11.78], [-7.22, 2.5, 11.78], [-4.33, 2.5, 11.78], [-5.78, 5.0, 11.78], [-2.89, 1.67, 13.01], [-2.89, 3.32, 14.03], [-4.32, 0.84, 14.03], [-1.46, 0.84, 14.03], [-5.78, 3.34, 14.28], [-5.78, 0.0, 15.48], [-5.78, 1.64, 16.34], [-4.31, 4.18, 16.34], [-7.24, 4.18, 16.34], [-2.89, 1.67, 16.87], [-5.78, 3.34, 18.48], [-2.89, 3.36, 19.01], [-4.36, 0.82, 19.01], [-1.42, 0.82, 19.01], [-5.78, 0.0, 19.86], [-2.89, 1.67, 21.07], [-5.78, 1.68, 21.31], [-4.35, 4.16, 21.31], [-7.21, 4.16, 21.31], [-5.78, 3.34, 22.34], [-5.78, 0.0, 23.56], [-7.22, 2.5, 23.56], [-4.33, 2.5, 23.56], [-5.78, 5.0, 23.56], [-2.88, 1.67, 24.73], [-2.9, 3.32, 25.86], [-4.32, 0.81, 25.87], [-1.44, 0.82, 25.84], [-5.78, 3.34, 25.94], [-5.78, 0.05, 27.11], [-5.8, 1.66, 28.11], [-4.32, 4.17, 28.14], [-7.24, 4.18, 28.13], [-2.87, 1.68, 28.52], [-8.67, -1.66, 6.88], [-5.78, -1.63, 7.2], [-7.26, -4.18, 7.19], [-4.31, 5.81, 7.2], [-0.0, 0.0, 8.04], [-5.78, -3.34, 9.21], [-0.0, 1.7, 9.51], [-7.25, -0.85, 9.51], [-1.41, 4.15, 9.51], [-0.0, 3.34, 10.56], [0.0, 0.0, 11.78], [-1.44, 2.5, 11.78], [-7.22, -2.5, 11.78], [0.0, 5.0, 11.78], [-5.78, -3.34, 13.01], [-5.78, -1.68, 14.03], [-7.21, 5.85, 14.03], [-4.35, 5.85, 14.03], [0.0, 3.34, 14.28], [0.0, 0.0, 15.48], [0.0, 1.64, 16.34], [-7.2, -0.82, 16.34], [-1.47, 4.18, 16.34], [-5.78, -3.34, 16.87], [0.0, 3.34, 18.48], [-5.78, -1.64, 19.01], [-7.24, -4.18, 19.01], [-4.31, 5.83, 19.01], [0.0, 0.0, 19.86], [-5.78, -3.34, 21.07], [0.0, 1.68, 21.31], [-7.24, -0.84, 21.31], [-1.43, 4.16, 21.31], [0.0, 3.34, 22.34], [0.0, 0.0, 23.56], [-1.44, 2.5, 23.56], [-7.22, -2.5, 23.56], [0.0, 5.0, 23.56], [-5.78, 6.67, 24.72], [-5.78, -1.68, 25.87], [-7.21, 5.83, 25.86], [-4.35, 5.83, 25.86], [-8.67, -1.68, 25.92], [-0.02, 10.0, 27.2], [-0.01, 1.66, 28.1], [-7.11, -0.82, 28.26], [-1.43, 4.18, 28.09], [-5.78, 6.56, 28.31], [-2.89, -1.66, 6.88], [-8.67, 3.37, 7.2], [-1.48, 5.83, 7.19], [-7.2, 0.81, 7.2], [-2.89, 5.01, 8.04], [-0.0, 6.67, 9.21], [-2.89, 6.71, 9.51], [-1.47, 9.16, 9.51], [-4.3, -0.85, 9.51], [-2.89, -1.67, 10.56], [-2.89, 5.0, 11.78], [-4.33, 7.51, 11.78], [-1.44, 7.51, 11.78], [-2.89, 0.0, 11.78], [-8.67, 1.67, 13.01], [0.0, 8.32, 14.03], [-1.43, 5.85, 14.03], [-7.24, 0.84, 14.03], [-2.89, 8.34, 14.28], [-2.89, 5.0, 15.48], [-2.89, 6.65, 16.34], [-1.42, 9.19, 16.34], [-4.36, -0.82, 16.34], [-8.67, 1.67, 16.87], [-2.89, 8.34, 18.48], [0.0, 8.37, 19.01], [-1.47, 5.83, 19.01], [-7.2, 0.82, 19.01], [-2.89, 5.0, 19.86], [-8.67, 1.67, 21.07], [-2.89, 6.69, 21.31], [-1.46, 9.17, 21.31], [-4.32, -0.84, 21.31], [-2.89, 8.34, 22.34], [-2.89, 5.0, 23.56], [-4.33, 7.51, 23.56], [-1.44, 7.51, 23.56], [-2.89, 0.0, 23.56], [-0.01, 6.67, 24.73], [-0.0, 8.32, 25.86], [-1.45, 5.83, 25.84], [-7.24, 0.81, 25.87], [-2.89, 8.33, 25.92], [-2.89, 5.0, 27.19], [-2.88, 6.66, 28.1], [-1.47, -0.83, 28.11], [-4.44, -0.8, 28.27], [-0.02, 6.69, 28.52], [-0.04, 4.12, 41.2], [-7.27, -3.39, 40.71], [-0.76, 5.37, 39.31], [-7.26, -0.88, 39.3], [-0.77, 2.87, 39.3], [-7.26, -3.39, 37.77], [-1.48, 1.62, 37.35], [-0.04, 4.12, 36.85], [-6.53, 5.36, 35.35], [-0.04, 1.62, 35.36], [-6.54, -2.14, 35.37], [-0.07, 4.14, 33.9], [-7.25, -3.4, 33.41], [-1.47, 1.63, 32.66], [-7.92, -2.07, 31.56], [-1.44, 4.11, 31.44], [-7.97, 5.37, 31.44], [-2.9, 8.32, 29.25], [-0.04, 9.12, 41.2], [-7.27, 1.62, 40.71], [-0.76, 0.37, 39.31], [-7.26, 4.12, 39.3], [-0.77, 7.87, 39.3], [-7.26, 1.61, 37.77], [-1.48, 6.62, 37.35], [-0.04, 9.12, 36.85], [-6.54, 0.37, 35.38], [-0.05, 6.63, 35.35], [-6.54, 2.88, 35.34], [-0.04, 9.13, 33.87], [-7.27, 1.62, 33.4], [-1.49, 6.64, 32.67], [-7.95, 2.92, 31.47], [-1.46, 9.11, 31.47], [-7.97, 0.34, 31.46], [-8.67, -1.66, 29.23], [-4.37, 1.62, 41.2], [-2.93, -0.88, 40.71], [-5.1, 2.87, 39.31], [-2.93, 1.62, 39.3], [-5.1, 0.37, 39.3], [-2.93, -0.89, 37.77], [-5.82, -0.89, 37.35], [-4.37, 1.61, 36.85], [-2.19, 7.88, 35.36], [-4.37, -0.87, 35.38], [-2.19, 0.39, 35.37], [-4.36, 1.65, 33.89], [-2.91, -0.85, 33.43], [-5.82, -0.86, 32.96], [-3.68, 0.38, 31.48], [-5.79, 1.65, 31.47], [-3.74, -2.1, 31.56], [-5.78, 3.33, 29.38], [-4.37, 6.62, 41.2], [-2.93, 4.12, 40.71], [-5.1, -2.13, 39.31], [-2.93, 6.62, 39.3], [-5.1, 5.37, 39.3], [-2.93, 4.12, 37.77], [-5.82, 4.12, 37.35], [-4.37, 6.62, 36.85], [-2.2, 2.88, 35.34], [-4.37, 4.13, 35.34], [-2.2, 5.38, 35.35], [-4.35, 6.62, 33.9], [-2.91, 4.16, 33.36], [-5.82, 4.16, 32.7], [-3.69, 5.42, 31.42], [-5.8, -3.29, 31.46], [-3.7, 2.88, 31.47], [-5.79, -0.57, 30.02]], "largest_force_eV_per_A": 0.018}, "notes_on_the_results": {"warnings": ["The Fermi level has reached r²SCAN's own conduction band, whose carriers hold it back, so the barriers are less sure. The edges are read just behind the relaxed atoms.", "The joined cell has rearranged, moving an atom of Mg in MgCu₂ by 2.4 Å, and another search could end elsewhere."]}, "run_times": ["structure search with the learned potential PET-MAD and D3 (216 atoms): 1,026 s on 16 vCPUs (AMD EPYC).", "r²SCAN+rVV10 potentials and edges of a bulk crystal in our DFT code (24 atoms): 6 s on 16 vCPUs (AMD EPYC).", "HSE06 band edges of a bulk crystal in our DFT code (24 atoms): 8 s on 60 vCPUs (AMD EPYC).", "r²SCAN+rVV10 relaxation of a slab in our DFT code, 7 runs (72 to 216 atoms): 49 to 1,481 s each on 16 vCPUs (AMD EPYC, Intel Xeon).", "r²SCAN+rVV10 single point of a slab in our DFT code, 3 runs (216 atoms): 410 to 439 s each on 60 vCPUs (AMD EPYC, Intel Xeon).", "r²SCAN+rVV10 single point of a slab in our DFT code, 4 runs (72 to 144 atoms): 55 to 270 s each on 16 vCPUs (AMD EPYC)."]}